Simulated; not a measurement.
{"material": "Fd-3m LuIr₂(111) on Pa-3 MgSe₂(100)", "family": "metals on semiconductors and insulators", "design": {"substrate": "MgSe2", "film": "LuIr2", "fit": 1}, "method": "One abrupt interface between two stoichiometric slabs in vacuum, at 0 K, with the film strained to the substrate. Indices are on the axes of each space group's standard setting. Each crystal was relaxed beforehand in r²SCAN+rVV10 in VASP. The learned potential PET-MAD ranked its faces and endings, and with D3 chose the arrangement, and but for magnetic metals and some other magnets set the film's thinning and inner displacements and each slab's far face, which DFT holds as they are. r²SCAN+rVV10 in our DFT code (PAW, 480 eV, dipole correction) relaxed up to 6 Å on each side of the interface, and the same atoms of each slab alone, for up to three pairs of endings. The values are those of the pair with the highest work of separation less the cost of its two cuts, which is the potential's less what the bare slabs gain in DFT. Band edges are those of the unstrained bulk crystals in HSE06, plus any spin–orbit shift from r²SCAN in VASP, lined up by the atoms' potentials in each slab's middle, and followed to the interface along any field there.", "check_against_measurements": {"summary": "The barriers were compared with published measurements on 249 pairs, whatever face was measured and with a pair's two barriers related by its measured gap, and were 0.45 eV off for electrons and 0.53 for holes (root mean square), with the largest misses on wide gaps. Their differences between two substrates under one metal beat predicting none, though for electrons only narrowly without the gaps of over 5 eV, but those between two metals on one substrate didn't: they were 0.44 eV off against 0.38, though 70% of those measured at 0.2 eV or more had the right sign. The works were compared with those of 62 pairs, mostly from liquid drops on ceramics or glass and then raised by 28% (the median by which the solid metals' calculated surface energies exceed their liquids' measured surface tensions), and were 0.76 J/m² too high on average, most of all on nitrides, SiC and diamond, and their differences were worse than predicting none (1.04 against 0.54 J/m²). The dipole is unchecked. Where two metals' barriers were calculated to differ by 0.65 eV or more, the measured difference was typically a third of that, so a ranking of metals is the calculation's, and may not hold in real contacts. The 25 electron barriers that were calculated at 0.6 eV or less, with 1.5 eV or more for holes, were 0.5 eV too low on average. About a fifth of the library was added after this comparison: most of its magnets, ordered alloys and semimetals, every crystal of over 24 atoms, and those with Pr, Nd or a noble gas. Eleven electron barriers with those metals, seven of them Cr's, were then 0.77 eV off, or 0.43 without Cr on BN, which was 2.2 eV too low. Three more were stopped unfinished.", "properties": {"electron barrier": {"bar": "missed, with an error in a change of substrate of 0.63 eV, against a bar of 0.40 and 1.31 for predicting no change", "least_change_taken_as_resolved": "0.65 eV"}, "hole barrier": {"bar": "missed, with an error in a change of substrate of 0.80 eV, against a bar of 0.40 and 1.71 for predicting no change", "least_change_taken_as_resolved": "0.8 eV"}}, "failed": {"a barrier's change between two metals on one substrate": "an error of 0.44 eV, against a bar of 0.40 and 0.38 for predicting no change", "work of separation": "an error in a change of 1.04 J/m², against a bar of 0.45 and 0.54 for predicting no change"}}, "known_limit": "Against measurements of liquid metals on crystals with a gap, this method's works of separation did worse than predicting no change. They are those of ideal, clean faces, and can be many times the measured ones, above all on diamond, SiC and nitrides. Where our DFT code holds a lanthanide's 4f shell in the core, it uses pslibrary's PAW files with an added f projector. That projector was set by agreement with VASP, so a repeat in VASP isn't wholly independent.", "warnings": ["The 4f electrons of Lu are held in the core, as for a trivalent atom, by pslibrary's PAW files with an added f projector that was set by agreement with VASP.", "Nothing tests how far the two crystals would react in time, or whether this interface could be grown. Other faces, endings or oxygen contents can give very different values."], "caution": "Some of these results are doubtful; see the notes after them.", "substrate": {"formula": "MgSe2", "space_group": "Pa-3", "lattice_lengths_A": [6.441, 6.441, 6.441], "face": "(100)", "cells_in_the_ending": 1, "outer_planes_before_relaxing": "Se₂, Mg₂ at 0.7 Å, Se₂ at 1.4 Å", "on_the_relaxed_bare_face": "each element's outermost atom lies at a depth of 0.0 Å for Se and 0.9 Å for Mg", "hse06_gap_eV": 2.67, "r2scan_rvv10_gap_without_spin_orbit_coupling_eV": 2.09, "spin_orbit_coupling_included": true, "bare_ionisation_energy_eV": 5.95, "bare_electron_affinity_eV": 3.29}, "film": {"formula": "LuIr2", "space_group": "Fd-3m", "lattice_lengths_A": [7.431, 7.431, 7.431], "face": "(111)", "cells_in_the_ending": 1, "outer_planes_before_relaxing": "Lu, Ir at 0.5 Å, Lu at 1.1 Å, Ir₃ at 2.7 Å", "on_the_relaxed_bare_face": "each element's outermost atom lies at a depth of 0.0 Å for Lu and 0.3 Å for Ir", "note": "The lattice lengths are the unstrained crystal's, and the bare levels the strained film's.", "bare_work_function_eV": 4.03}, "fit": "5 cells of LuIr₂(111) on 3 of MgSe₂(100), with [1-21] along [011], in 124.5 Å² and 198 atoms; the film is strained by +4.0% and +0.1% in the plane and −1.2% along its normal", "values": {"electron_barrier_eV": 1.46, "hole_barrier_eV": 1.21, "work_of_separation_J_per_m2": 3.0, "shortest_distance_across_A": 2.39, "interface_dipole_eV": -0.72}, "standard_errors": {}, "definitions": {"electron_barrier_eV": "The substrate's conduction edge less the Fermi level.", "hole_barrier_eV": "The Fermi level less the substrate's valence edge.", "work_of_separation_J_per_m2": "The energy to part the interface into two relaxed slabs, with the film still strained.", "shortest_distance_across_A": "The shortest distance between an atom of the substrate and one of the film.", "interface_dipole_eV": "How far joining raises the film's levels against the substrate's, from where a common vacuum level puts them."}, "search": ["the learned potential PET-MAD, with D3's dispersion, relaxed 48 placings of 3 pairs of endings, and has a work of separation of 3.00 J/m² for this one", "MgSe₂ ends, before relaxing and in one cell of its face, in Se₂, Mg₂ at 0.7 Å, Se₂ at 1.4 Å", "LuIr₂ ends, before relaxing and in one cell of its face, in Lu, Ir at 0.5 Å, Lu at 1.1 Å, Ir₃ at 2.7 Å"], "other_endings": ["in the same DFT with LuIr₂ ending in Lu, Ir₃ at 1.6 Å, which ranks 0.62 J/m² behind: electron barrier 1.00 eV, hole barrier 1.66 eV, dipole −1.68 eV and work of separation 2.47 J/m², with a bare work function of 2.62 eV for LuIr₂ and Ir–Se nearest across (its joined cell's furthest atom, of Se, moved 2.71 Å; less sure, for a rearranged joined cell and the start of a reaction or of mixing)", "in the same DFT with LuIr₂ ending in Ir₃, Lu at 1.6 Å, Ir at 2.1 Å, Lu at 2.7 Å, which ranks 1.50 J/m² behind: electron barrier 1.74 eV, hole barrier 0.92 eV, dipole +0.49 eV and work of separation 1.51 J/m², with a bare work function of 5.52 eV for LuIr₂ and Ir–Se nearest across (its joined cell's furthest atom, of Se, moved 0.77 Å)"], "bonding": "shortest distance across 2.39 Å (Ir–Se, the film's atom first); contacts within 1.17 times their covalent radii and 0.7 Å of both atoms' shortest: Ir–Se 4.8 per nm² at 2.39–2.64 Å, Lu–Se 16.9 per nm² at 2.69–3.09 Å", "structure": {"cell_A": [[6.441, 6.441, 0.0], [-12.882, 6.441, 0.0], [0.0, 0.0, 44.8]], "symbols": "Se Se Mg Mg Se Se Se Se Mg Mg Se Se Se Se Mg Mg Se Se Se Se Mg Mg Se Se Se Se Mg Mg Se Se Se Se Mg Mg Se Se Se Se Mg Mg Se Se Se Se Mg Mg Se Se Se Se Mg Mg Se Se Se Se Mg Mg Se Se Se Se Mg Mg Se Se Se Se Mg Mg Se Se Se Se Mg Mg Se Se Se Se Mg Mg Se Se Se Se Mg Mg Se Se Se Se Mg Mg Se Se Se Se Mg Mg Se Se Se Se Mg Mg Se Se Ir Ir Ir Lu Ir Lu Ir Ir Ir Lu Ir Lu Ir Ir Ir Lu Ir Lu Ir Ir Ir Lu Ir Lu Ir Ir Ir Lu Ir Lu Ir Ir Ir Lu Ir Lu Ir Ir Ir Lu Ir Lu Ir Ir Ir Lu Ir Lu Ir Ir Ir Lu Ir Lu Ir Ir Ir Lu Ir Lu Ir Ir Ir Lu Ir Lu Ir Ir Ir Lu Ir Lu Ir Ir Ir Lu Ir Lu Ir Ir Ir Lu Ir Lu Ir Ir Ir Lu Ir Lu", "substrate_atoms": 108, "positions_from_the_learned_potential_A": [[-2.51, 10.47, 7.08], [-0.71, 7.25, 7.09], [-6.56, 9.69, 8.01], [-3.1, 6.47, 8.01], [-3.91, 9.05, 8.4], [-5.75, 12.27, 8.41], [-8.95, 5.73, 10.44], [-0.71, 8.95, 10.44], [-6.41, 6.42, 11.03], [-3.26, 9.64, 11.03], [-3.91, 7.13, 11.76], [-5.76, 10.35, 11.76], [-2.53, 10.35, 13.61], [-0.69, 7.13, 13.61], [-6.44, 9.66, 14.29], [-3.22, 6.44, 14.29], [-3.91, 8.98, 14.98], [-5.76, 12.2, 14.98], [-8.98, 5.76, 16.83], [-0.69, 8.98, 16.83], [-6.44, 6.44, 17.51], [-3.22, 9.66, 17.51], [-3.91, 7.13, 18.2], [-5.76, 10.35, 18.2], [-2.49, 10.34, 20.03], [-0.72, 7.16, 20.09], [-6.43, 9.67, 20.75], [-3.2, 6.44, 20.79], [-3.9, 8.96, 21.38], [-5.78, 12.21, 21.27], [-9.6, 6.11, 23.31], [-0.3, 9.35, 23.65], [-7.21, 6.74, 23.19], [-2.71, 10.11, 23.34], [-3.51, 9.1, 25.59], [-5.9, 11.75, 25.6], [3.93, 4.03, 7.08], [-7.15, 7.25, 7.09], [-0.12, 3.25, 8.01], [-9.54, 6.47, 8.01], [2.53, 2.61, 8.4], [0.69, 5.83, 8.41], [3.93, 5.73, 10.44], [-7.15, 8.95, 10.44], [-6.41, 12.86, 11.03], [3.18, 3.2, 11.03], [-10.35, 7.13, 11.76], [0.69, 3.91, 11.76], [3.91, 3.91, 13.61], [-7.13, 7.13, 13.61], [0.0, 3.22, 14.29], [-9.66, 6.44, 14.29], [2.53, 2.53, 14.98], [0.69, 5.76, 14.98], [3.91, 5.76, 16.83], [-7.13, 8.98, 16.83], [0.0, 0.0, 17.51], [3.22, 3.22, 17.51], [-10.35, 7.13, 18.2], [0.69, 3.91, 18.2], [-8.9, 10.4, 19.99], [-7.14, 7.14, 20.03], [-0.01, 3.19, 20.76], [-9.69, 6.46, 20.74], [2.54, 2.6, 21.32], [0.66, 5.79, 21.48], [3.67, 6.02, 23.53], [-6.72, 9.17, 23.43], [-0.32, 0.22, 23.45], [-9.1, 9.96, 23.35], [2.44, 3.07, 25.46], [0.38, 5.64, 25.53], [-2.51, 4.03, 7.08], [-0.71, 0.81, 7.09], [-0.12, 9.69, 8.01], [3.34, 6.47, 8.01], [-3.91, 2.61, 8.4], [-5.75, 5.83, 8.41], [-2.51, 5.73, 10.44], [-0.71, 2.51, 10.44], [0.03, 6.42, 11.03], [-3.26, 3.2, 11.03], [2.53, 7.13, 11.76], [-5.76, 3.91, 11.76], [-2.53, 3.91, 13.61], [-0.69, 0.69, 13.61], [-6.44, 3.22, 14.29], [3.22, 6.44, 14.29], [-3.91, 2.53, 14.98], [-5.76, 5.76, 14.98], [-2.53, 5.76, 16.83], [-0.69, 2.53, 16.83], [0.0, 6.44, 17.51], [-3.22, 3.22, 17.51], [2.53, 7.13, 18.2], [-5.76, 3.91, 18.2], [-2.53, 3.93, 20.05], [-0.77, 0.69, 19.95], [-6.46, 3.24, 20.82], [3.22, 6.43, 20.8], [-3.93, 2.52, 21.37], [-5.73, 5.76, 21.38], [-2.97, 5.86, 23.75], [-0.14, 2.69, 23.29], [-0.66, 6.84, 23.49], [-2.5, 3.41, 23.28], [-3.12, 2.43, 25.63], [-6.77, 6.19, 25.65], [-3.48, 9.43, 37.72], [-1.48, 7.42, 37.7], [-4.11, 6.8, 37.71], [-2.17, 4.87, 36.55], [-3.0, 7.92, 35.67], [-0.01, 7.04, 35.24], [-2.57, 6.41, 33.61], [-0.65, 4.49, 33.61], [-1.91, 9.01, 33.61], [0.02, 7.08, 32.01], [-2.03, 4.9, 31.47], [-2.95, 7.95, 31.09], [-1.65, 3.42, 29.34], [-3.61, 5.29, 29.4], [-1.08, 6.03, 29.33], [-3.09, 7.9, 27.98], [-0.13, 7.27, 27.24], [-2.31, 5.01, 26.52], [5.53, 6.85, 37.72], [-5.34, 11.29, 37.7], [-7.97, 10.66, 37.71], [-6.04, 8.74, 36.55], [-6.87, 11.79, 35.67], [-3.87, 10.91, 35.24], [-6.43, 10.27, 33.61], [-4.51, 8.36, 33.61], [-12.22, 6.43, 33.61], [-3.84, 10.95, 32.01], [-5.91, 8.81, 31.47], [-6.82, 11.83, 31.13], [-5.53, 7.25, 29.4], [-7.46, 9.13, 29.36], [-4.93, 9.91, 29.36], [-6.97, 11.74, 28.07], [-3.91, 11.02, 27.19], [-6.27, 8.98, 26.26], [-8.64, 8.14, 37.72], [-6.63, 6.14, 37.7], [-9.26, 5.51, 37.71], [-0.89, 10.03, 36.55], [-8.16, 6.63, 35.67], [-5.16, 5.75, 35.24], [-7.72, 5.12, 33.61], [-5.8, 3.2, 33.61], [-7.07, 7.72, 33.61], [-5.13, 5.79, 32.01], [-7.33, 3.76, 31.47], [-8.12, 6.68, 31.09], [-0.44, 8.58, 29.48], [-2.34, 10.5, 29.25], [-6.2, 4.72, 29.35], [-8.19, 6.6, 27.97], [-5.01, 5.73, 27.26], [-0.93, 9.93, 26.54], [-4.77, 4.28, 37.72], [-2.76, 2.27, 37.7], [1.05, 8.09, 37.71], [2.98, 6.16, 36.55], [-4.29, 2.77, 35.67], [-1.29, 1.89, 35.24], [2.58, 7.7, 33.61], [4.51, 5.78, 33.61], [-3.2, 3.85, 33.61], [-1.27, 1.93, 32.01], [3.03, 6.25, 31.44], [-4.25, 2.8, 31.09], [3.38, 4.72, 29.34], [1.5, 6.63, 29.29], [4.1, 7.31, 29.33], [-4.39, 2.77, 27.99], [-1.23, 1.92, 27.2], [3.06, 6.12, 26.31], [0.38, 5.56, 37.72], [2.39, 3.56, 37.7], [-0.24, 2.93, 37.71], [-11.19, 7.45, 36.55], [0.86, 4.06, 35.67], [-9.02, 9.62, 35.24], [1.3, 2.54, 33.61], [-9.66, 7.07, 33.61], [1.95, 5.14, 33.61], [-8.99, 9.66, 32.01], [-11.12, 7.55, 31.48], [0.9, 4.09, 31.02], [-10.71, 5.99, 29.4], [0.23, 1.49, 29.35], [-10.04, 8.6, 29.39], [0.8, 4.03, 27.82], [-8.88, 9.7, 27.27], [-11.24, 7.41, 26.91]], "relaxed_positions_A": [[-2.51, 10.47, 7.08], [-0.71, 7.25, 7.09], [-6.56, 9.69, 8.01], [-3.1, 6.47, 8.01], [-3.91, 9.05, 8.4], [-5.75, 12.27, 8.41], [-8.95, 5.73, 10.44], [-0.71, 8.95, 10.44], [-6.41, 6.42, 11.03], [-3.26, 9.64, 11.03], [-3.91, 7.13, 11.76], [-5.76, 10.35, 11.76], [-2.53, 10.35, 13.61], [-0.69, 7.13, 13.61], [-6.44, 9.66, 14.29], [-3.22, 6.44, 14.29], [-3.91, 8.98, 14.98], [-5.76, 12.2, 14.98], [-8.98, 5.76, 16.83], [-0.69, 8.98, 16.83], [-6.44, 6.44, 17.51], [-3.22, 9.66, 17.51], [-3.91, 7.13, 18.2], [-5.76, 10.35, 18.2], [-2.49, 10.35, 20.02], [-0.71, 7.17, 20.09], [-6.43, 9.67, 20.78], [-3.19, 6.43, 20.85], [-3.89, 8.97, 21.38], [-5.79, 12.22, 21.29], [-9.59, 6.1, 23.34], [-0.29, 9.39, 23.67], [-7.19, 6.7, 23.23], [-2.73, 10.09, 23.38], [-3.45, 9.02, 25.61], [-5.87, 11.73, 25.6], [3.93, 4.03, 7.08], [-7.15, 7.25, 7.09], [-0.12, 3.25, 8.01], [-9.54, 6.47, 8.01], [2.53, 2.61, 8.4], [0.69, 5.83, 8.41], [3.93, 5.73, 10.44], [-7.15, 8.95, 10.44], [-6.41, 12.86, 11.03], [3.18, 3.2, 11.03], [-10.35, 7.13, 11.76], [0.69, 3.91, 11.76], [3.91, 3.91, 13.61], [-7.13, 7.13, 13.61], [0.0, 3.22, 14.29], [-9.66, 6.44, 14.29], [2.53, 2.53, 14.98], [0.69, 5.76, 14.98], [3.91, 5.76, 16.83], [-7.13, 8.98, 16.83], [0.0, 0.0, 17.51], [3.22, 3.22, 17.51], [-10.35, 7.13, 18.2], [0.69, 3.91, 18.2], [-8.91, 10.41, 20.0], [-7.13, 7.15, 20.02], [-0.0, 3.19, 20.79], [-9.69, 6.46, 20.76], [2.56, 2.6, 21.33], [0.64, 5.81, 21.5], [3.63, 6.01, 23.57], [-6.69, 9.14, 23.46], [-0.35, 0.21, 23.51], [-9.08, 9.94, 23.4], [2.42, 3.07, 25.49], [0.38, 5.58, 25.54], [-2.51, 4.03, 7.08], [-0.71, 0.81, 7.09], [-0.12, 9.69, 8.01], [3.34, 6.47, 8.01], [-3.91, 2.61, 8.4], [-5.75, 5.83, 8.41], [-2.51, 5.73, 10.44], [-0.71, 2.51, 10.44], [0.03, 6.42, 11.03], [-3.26, 3.2, 11.03], [2.53, 7.13, 11.76], [-5.76, 3.91, 11.76], [-2.53, 3.91, 13.61], [-0.69, 0.69, 13.61], [-6.44, 3.22, 14.29], [3.22, 6.44, 14.29], [-3.91, 2.53, 14.98], [-5.76, 5.76, 14.98], [-2.53, 5.76, 16.83], [-0.69, 2.53, 16.83], [0.0, 6.44, 17.51], [-3.22, 3.22, 17.51], [2.53, 7.13, 18.2], [-5.76, 3.91, 18.2], [-2.53, 3.94, 20.05], [-0.78, 0.7, 19.97], [-6.46, 3.24, 20.84], [3.22, 6.42, 20.84], [-3.93, 2.53, 21.36], [-5.73, 5.76, 21.36], [-2.96, 5.88, 23.76], [-0.17, 2.69, 23.33], [-0.64, 6.88, 23.56], [-2.54, 3.42, 23.32], [-3.2, 2.46, 25.64], [-6.77, 6.19, 25.7], [-3.45, 9.43, 37.72], [-1.45, 7.43, 37.7], [-4.08, 6.8, 37.72], [-2.14, 4.88, 36.55], [-2.97, 7.92, 35.67], [0.02, 7.04, 35.24], [-2.54, 6.41, 33.61], [-0.62, 4.5, 33.61], [-1.88, 9.01, 33.61], [0.05, 7.08, 32.01], [-1.95, 4.91, 31.44], [-2.93, 7.94, 31.12], [-1.67, 3.4, 29.37], [-3.63, 5.29, 29.45], [-1.09, 6.01, 29.25], [-3.1, 7.88, 28.02], [-0.03, 7.28, 27.22], [-2.27, 4.97, 26.61], [5.57, 6.86, 37.72], [-5.31, 11.29, 37.7], [-7.94, 10.67, 37.72], [-6.01, 8.74, 36.55], [-6.84, 11.79, 35.67], [-3.84, 10.91, 35.24], [-6.4, 10.28, 33.61], [-4.48, 8.36, 33.61], [-12.19, 6.43, 33.61], [-3.81, 10.95, 32.01], [-5.88, 8.8, 31.45], [-6.8, 11.82, 31.14], [-5.58, 7.25, 29.38], [-7.49, 9.13, 29.39], [-4.95, 9.88, 29.32], [-6.96, 11.77, 28.07], [-3.88, 11.01, 27.17], [-6.23, 8.98, 26.35], [-8.61, 8.14, 37.72], [-6.6, 6.14, 37.7], [-9.23, 5.51, 37.72], [-0.85, 10.03, 36.55], [-8.13, 6.64, 35.67], [-5.13, 5.76, 35.24], [-7.69, 5.12, 33.61], [-5.77, 3.21, 33.61], [-7.04, 7.72, 33.61], [-5.1, 5.8, 32.01], [-7.29, 3.76, 31.45], [-8.09, 6.68, 31.11], [-0.43, 8.56, 29.48], [-2.36, 10.47, 29.31], [-6.24, 4.74, 29.32], [-8.2, 6.59, 27.99], [-4.95, 5.74, 27.24], [-0.94, 9.95, 26.63], [-4.74, 4.28, 37.72], [-2.73, 2.27, 37.7], [1.08, 8.09, 37.72], [3.01, 6.17, 36.55], [-4.26, 2.77, 35.67], [-1.26, 1.89, 35.24], [2.61, 7.7, 33.61], [4.54, 5.78, 33.61], [-3.17, 3.86, 33.61], [-1.23, 1.93, 32.01], [3.06, 6.26, 31.41], [-4.23, 2.81, 31.12], [3.41, 4.7, 29.34], [1.47, 6.6, 29.33], [4.03, 7.34, 29.26], [-4.4, 2.78, 28.03], [-1.25, 1.92, 27.17], [3.04, 6.19, 26.42], [0.41, 5.57, 37.72], [2.42, 3.56, 37.7], [-0.21, 2.94, 37.72], [-11.16, 7.45, 36.55], [0.89, 4.06, 35.67], [-8.99, 9.62, 35.24], [1.33, 2.55, 33.61], [-9.63, 7.07, 33.61], [1.98, 5.14, 33.61], [-8.96, 9.66, 32.01], [-11.11, 7.54, 31.45], [0.94, 4.1, 31.07], [-10.69, 5.97, 29.41], [0.2, 1.49, 29.38], [-10.08, 8.61, 29.35], [0.79, 4.01, 27.86], [-8.86, 9.71, 27.25], [-11.25, 7.4, 26.95]], "largest_force_eV_per_A": 0.079}, "notes_on_the_results": {"warnings": ["The joined cell has rearranged, moving an atom of Se in MgSe₂ by 2.7 Å, and another search could end elsewhere.", "The crystals have begun to react or mix, and the values include that. These atoms have lost at least half of their shortest bonds to their own crystal, and are bonded to the other: 5 Se of MgSe₂ (from Mg to Ir) and 1 Se of MgSe₂ (from Se to Ir)."]}, "run_times": ["structure search with the learned potential PET-MAD and D3 (198 atoms): 675 s on 16 vCPUs (AMD EPYC).", "r²SCAN+rVV10 potentials and edges of a bulk crystal in our DFT code (12 atoms): 12 s on 16 vCPUs (Intel Xeon).", "HSE06 band edges of a bulk crystal in our DFT code (12 atoms): 14 s on 16 vCPUs (AMD EPYC).", "r²SCAN+rVV10 relaxation of a slab in our DFT code, 10 runs (90 to 198 atoms): 1,374 to 19,030 s each on 16 vCPUs (AMD EPYC, Intel Xeon).", "r²SCAN+rVV10 single point of a slab in our DFT code, 3 runs (198 atoms): 2,156 to 3,943 s each on 60 vCPUs (AMD EPYC, Intel Xeon).", "r²SCAN+rVV10 relaxation of a slab in our DFT code (108 atoms): 106 s on 16 vCPUs (AMD EPYC).", "r²SCAN+rVV10 single point of a slab in our DFT code (108 atoms): 143 s on 16 vCPUs (AMD EPYC).", "r²SCAN+rVV10 single point of a slab in our DFT code, 3 runs (90 atoms): 648 to 760 s each on 16 vCPUs (Intel Xeon)."]}